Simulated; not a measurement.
{"series": "Adsorption of compounds of C on hydroxylated wurtzite ZnO(10-10), with 3.0 terminal OH, 3.0 bridging OH and 3.0 H₂O per nm²", "what_changes": "the ligands", "about": "These values are gathered from the members' own records, and the series may have further members that aren't given here. A pair of members is compared in the methods that have both. The methods disagree on it if two put it in opposite orders, each by more than any stated margin, and it's otherwise too close to tell if one is within that margin. Signs are counted likewise. A percentage is null where the mean size is within the margin. Agreement between methods doesn't show that they're right.", "quantities": [{"quantity": "adsorption energy, in eV", "methods_and_checks": ["Plane-wave PAW DFT, with one adsorbate in a periodic slab's cell. A learned potential proposed the poses, r²SCAN+rVV10 relaxed the best, and the other functionals took its lowest structure, which they relaxed again on metals and left as it was elsewhere, so another form may be lower in them. Each value is for the lowest structure found in which the adsorbate stays whole, counted from the clean slab and the free adsorbate, and is negative for binding. A member that reacted in every start, or in effect in its lowest structure, is missing. Reactions weren't searched for and no barrier was calculated, so a member with no remark on a lower product may be only metastable too. Members can also differ in their cell, as each one's coverage shows, and unlike surfaces in their slab's thickness and in how fully they're ended."], "members": [{"member": "CH4", "note": "0.7 per nm²; no bond to the surface; its class is unchecked against measurements", "r²SCAN+rVV10": -0.22, "rev-vdW-DF2": -0.16, "RPBE-D3": -0.23, "HSE06-D3": -0.2, "ωB97M-V": -0.21}, {"member": "CHF3", "note": "0.7 per nm²; no bond to the surface; its class is unchecked against measurements", "r²SCAN+rVV10": -0.36, "rev-vdW-DF2": -0.25, "RPBE-D3": -0.24, "HSE06-D3": -0.25, "ωB97M-V": -0.32}, {"member": "CF4", "note": "0.7 per nm²; no bond to the surface; its class is unchecked against measurements", "r²SCAN+rVV10": -0.31, "rev-vdW-DF2": -0.2, "RPBE-D3": -0.17, "HSE06-D3": -0.19, "ωB97M-V": -0.28}], "agreement": {"margin": 0.05, "all methods": {"on_each_member's_sign": {"agree": 3, "disagree": 0}, "on_each_pair's_order": {"agree": 0, "disagree": 1, "too_close_to_tell": 2}}, "rev-vdW-DF2 against r²SCAN+rVV10": {"on_each_member's_sign": {"agree": 3, "disagree": 0}, "on_each_pair's_order": {"agree": 1, "disagree": 0, "too_close_to_tell": 2}, "mean_difference": 0.0933, "mean_absolute_difference_as_percent_of_the_mean_size": 31.5, "mean_absolute_difference_in_changes_between_members_as_percent_of_their_mean_size": 35.7}, "RPBE-D3 against r²SCAN+rVV10": {"on_each_member's_sign": {"agree": 3, "disagree": 0}, "on_each_pair's_order": {"agree": 0, "disagree": 1, "too_close_to_tell": 2}, "mean_difference": 0.0833, "mean_absolute_difference_as_percent_of_the_mean_size": 30.3, "mean_absolute_difference_in_changes_between_members_as_percent_of_their_mean_size": 107.1}, "HSE06-D3 against r²SCAN+rVV10": {"on_each_member's_sign": {"agree": 3, "disagree": 0}, "on_each_pair's_order": {"agree": 0, "disagree": 0, "too_close_to_tell": 3}, "mean_difference": 0.0833, "mean_absolute_difference_as_percent_of_the_mean_size": 28.1, "mean_absolute_difference_in_changes_between_members_as_percent_of_their_mean_size": 71.4}, "ωB97M-V against r²SCAN+rVV10": {"on_each_member's_sign": {"agree": 3, "disagree": 0}, "on_each_pair's_order": {"agree": 2, "disagree": 0, "too_close_to_tell": 1}, "mean_difference": 0.0267, "mean_absolute_difference_as_percent_of_the_mean_size": 9.0, "mean_absolute_difference_in_changes_between_members_as_percent_of_their_mean_size": 21.4}}}]}